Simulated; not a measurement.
{"series": "Wet etching by water, helped by H₂SO₄, with 3 further water molecules: Si(OH)–NHSiH₃, with OH or NHSiH₃ on the centre", "what_changes": "the number of NHSiH₃ groups on the centre", "about": "These values are gathered from the members' own records, and the series may have further members that aren't given here. A pair of members is compared in the methods that have both. The methods disagree on it if two put it in opposite orders, each by more than any stated margin, and it's otherwise too close to tell if one is within that margin. Signs are counted likewise. A percentage is null where the mean size is within the margin. Agreement between methods doesn't show that they're right.", "quantities": [{"quantity": "the free-energy barrier at 25 °C, in kJ/mol, as the largest rise from the separate reactants, their complex or an intermediate", "methods_and_checks": ["Each cluster is a free molecule, whose name gives the bond that breaks after a dash, or as atoms 1 and 2 of its SMILES, and one step's rate isn't a film's etch rate. The functionals' values are def2-TZVPD single points by PySCF 2.15.1, in SMD water unless another continuum is named, on B3LYP-D4's structures, which a learned potential proposed, and with B3LYP-D4's vibrations. Any CCSD(T) is Psi4 1.11's DLPNO, with MP2's correction to the basis limit and ωB97M-V's solvation. The separate reactants are the cluster alone, and the etchant with its waters, each at 1 mol/L but for water, which is pure. Every method's barrier is along the path whose top is the lowest found by ωB97M-V, though it may start from a minimum beside that path, and every method's highest free energy is on that same path, which needn't be the lowest by the other methods. These calculations missed their check against measurements. ωB97M-V's barriers are 13 kJ/mol (17%) off on average for molecules in water, and order 49 of 53 clearly different pairs rightly, but its differences are about as far off as the measured ones are large. Against films' etch rates it's 27 kJ/mol (30%) off for Si, Ge and their compounds, and 44 (54%) too low for metals' oxides. It orders only 24 of 35 clear pairs of films rightly, and wrongly makes nitride faster than silica in dilute HF, and Ge slower than Si in H₂O₂.", "Water's own path also runs in such a bath, so a barrier above water's doesn't mean that this etchant slows the step.", "The etchant's parts start together, and the cost of bringing them together from a dilute bath is left out."], "members": [{"member": "Si(OH)₃–NHSiH₃", "note": "Associative. Its zero leaves out the coming together of HSO₄⁻ and H₃O⁺ from a dilute bath, whose free energy is +13 kJ/mol by ωB97M-V at 1 mol/L, from three waters round each.", "ωB97M-V": 28.2, "PBE0-D3(BJ)": 27.2, "r²SCAN-D4": 20.5, "LC-ωPBE-D3(BJ)": 28.3, "ωB97M-V in C-PCM": 26.7}, {"member": "Si(NHSiH₃)₂(OH)–NHSiH₃", "note": "Associative. Its zero leaves out the coming together of HSO₄⁻ and H₃O⁺ from a dilute bath, whose free energy is +13 kJ/mol by ωB97M-V at 1 mol/L, from three waters round each.", "ωB97M-V": 32.0, "PBE0-D3(BJ)": 38.1, "r²SCAN-D4": 37.1, "LC-ωPBE-D3(BJ)": 31.5}]}, {"quantity": "the path's highest free energy above the separate reactants at 25 °C, in kJ/mol", "methods_and_checks": ["Each cluster is a free molecule, whose name gives the bond that breaks after a dash, or as atoms 1 and 2 of its SMILES, and one step's rate isn't a film's etch rate. The functionals' values are def2-TZVPD single points by PySCF 2.15.1, in SMD water unless another continuum is named, on B3LYP-D4's structures, which a learned potential proposed, and with B3LYP-D4's vibrations. Any CCSD(T) is Psi4 1.11's DLPNO, with MP2's correction to the basis limit and ωB97M-V's solvation. The separate reactants are the cluster alone, and the etchant with its waters, each at 1 mol/L but for water, which is pure. Every method's barrier is along the path whose top is the lowest found by ωB97M-V, though it may start from a minimum beside that path, and every method's highest free energy is on that same path, which needn't be the lowest by the other methods. These calculations missed their check against measurements. ωB97M-V's barriers are 13 kJ/mol (17%) off on average for molecules in water, and order 49 of 53 clearly different pairs rightly, but its differences are about as far off as the measured ones are large. Against films' etch rates it's 27 kJ/mol (30%) off for Si, Ge and their compounds, and 44 (54%) too low for metals' oxides. It orders only 24 of 35 clear pairs of films rightly, and wrongly makes nitride faster than silica in dilute HF, and Ge slower than Si in H₂O₂.", "Water's own path also runs in such a bath, so a barrier above water's doesn't mean that this etchant slows the step.", "The etchant's parts start together, and the cost of bringing them together from a dilute bath is left out."], "members": [{"member": "Si(OH)₃–NHSiH₃", "ωB97M-V": 28.2, "PBE0-D3(BJ)": 27.2, "r²SCAN-D4": 20.5, "LC-ωPBE-D3(BJ)": 28.3, "ωB97M-V in C-PCM": 22.2}, {"member": "Si(NHSiH₃)₂(OH)–NHSiH₃", "ωB97M-V": 32.0, "PBE0-D3(BJ)": 38.1, "r²SCAN-D4": 37.1, "LC-ωPBE-D3(BJ)": 31.5}]}]}